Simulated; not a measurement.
{"series": "Diffusion of Re along interfaces of Ir (fcc)", "what_changes": "the liner or cap", "about": "These values are gathered from the members' own records, and the series may have further members that aren't given here. A pair of members is compared in the methods that have both. The methods disagree on it if two put it in opposite orders, each by more than any stated margin, and it's otherwise too close to tell if one is within that margin. Signs are counted likewise. A percentage is null where the mean size is within the margin. Agreement between methods doesn't show that they're right.", "quantities": [{"quantity": "activation energy in the easiest direction, in eV", "methods_and_checks": ["r²SCAN forms and saddles in the DFT code, from a learned potential's search, with the other methods as single points on those structures, scaled to their own lattices. They're at 0 K, with one defect in a small periodic cell. Each activation energy counts from the lowest state in its own cell, so an interface that binds the mover can have a higher one than the crystal and still carry more. H, B, C, N and O were made to travel only as interstitials. Guests weren't tried inside the liner or cap. This sort missed its lab check, of activation energies along wires' interfaces. Differences between liners or caps were off by 0.39 eV, or 128% of their measured size. Real liners and caps are often amorphous, and ours are crystals."], "members": [{"member": "coincidence interface of Ir(111) with O-terminated α-quartz SiO2(0001)", "note": "For Re as an interstitial, or on a site beside an interstitial Ir atom, at the interface: in this narrow cell it can travel through its periodic image, by a closed row of displaced atoms or by leaving a part of itself behind, which is no lone defect's route. Such forms, and the hops whose proposed paths do so, were set aside. ", "r²SCAN": 2.81, "PBEsol": 2.89, "RPBE": 2.82}, {"member": "coincidence interface of Ir(111) with Ti-terminated TiN(111)", "note": "For Re in place of Ir, with one Ir vacancy, at the interface: the host can rebuild around it into a structure that is 0.88 eV lower in r²SCAN, at the relaxations' settings. That was set aside, so its forms here are only metastable, and a route through rebuilt ones might have a lower top. For Re in place of Ir, with one Ir vacancy, at the interface: the final single point at its highest point along [-101] is magnetic, which lowers it by 0.12 eV in r²SCAN, and it wasn't relaxed in that state.", "r²SCAN": 4.58, "PBEsol": 5.01, "RPBE": 4.38}], "agreement": {"margin": 0.05, "all methods": {"on_each_member's_sign": {"agree": 2, "disagree": 0}, "on_each_pair's_order": {"agree": 1, "disagree": 0}}, "PBEsol against r²SCAN": {"on_each_member's_sign": {"agree": 2, "disagree": 0}, "on_each_pair's_order": {"agree": 1, "disagree": 0}, "mean_difference": 0.255, "mean_absolute_difference_as_percent_of_the_mean_size": 6.9, "mean_absolute_difference_in_changes_between_members_as_percent_of_their_mean_size": 19.8}, "RPBE against r²SCAN": {"on_each_member's_sign": {"agree": 2, "disagree": 0}, "on_each_pair's_order": {"agree": 1, "disagree": 0}, "mean_difference": -0.095, "mean_absolute_difference_as_percent_of_the_mean_size": 2.8, "mean_absolute_difference_in_changes_between_members_as_percent_of_their_mean_size": 11.9}}}, {"quantity": "segregation energy of the lowest state, in eV (negative where it's bound)", "methods_and_checks": ["r²SCAN forms and saddles in the DFT code, from a learned potential's search, with the other methods as single points on those structures, scaled to their own lattices. They're at 0 K, with one defect in a small periodic cell. Each activation energy counts from the lowest state in its own cell, so an interface that binds the mover can have a higher one than the crystal and still carry more. H, B, C, N and O were made to travel only as interstitials. Guests weren't tried inside the liner or cap. This sort missed its lab check, of activation energies along wires' interfaces. Differences between liners or caps were off by 0.39 eV, or 128% of their measured size. Real liners and caps are often amorphous, and ours are crystals."], "members": [{"member": "coincidence interface of Ir(111) with O-terminated α-quartz SiO2(0001)", "note": "For Re as an interstitial, or on a site beside an interstitial Ir atom, at the interface: in this narrow cell it can travel through its periodic image, by a closed row of displaced atoms or by leaving a part of itself behind, which is no lone defect's route. Such forms, and the hops whose proposed paths do so, were set aside. For Re in place of Ir, with one Ir vacancy, in the perfect crystal: the final single point at its highest point in any direction is magnetic, which lowers it by 0.19 eV in r²SCAN and 0.07 eV in RPBE, and it wasn't relaxed in that state.", "r²SCAN": -0.6, "PBEsol": -0.61, "RPBE": -0.57}, {"member": "coincidence interface of Ir(111) with Ti-terminated TiN(111)", "note": "For Re in place of Ir, with one Ir vacancy, at the interface: the host can rebuild around it into a structure that is 0.88 eV lower in r²SCAN, at the relaxations' settings. That was set aside, so its forms here are only metastable, and a route through rebuilt ones might have a lower top. For Re in place of Ir, with one Ir vacancy, at the interface: the final single point at its highest point along [-101] is magnetic, which lowers it by 0.12 eV in r²SCAN, and it wasn't relaxed in that state. For Re in place of Ir, with one Ir vacancy, in the perfect crystal: the final single point at its highest point in any direction is magnetic, which lowers it by 0.19 eV in r²SCAN and 0.07 eV in RPBE, and it wasn't relaxed in that state.", "r²SCAN": 0.19, "PBEsol": 0.15, "RPBE": 0.16}], "agreement": {"margin": 0.05, "all methods": {"on_each_member's_sign": {"agree": 2, "disagree": 0}, "on_each_pair's_order": {"agree": 1, "disagree": 0}}, "PBEsol against r²SCAN": {"on_each_member's_sign": {"agree": 2, "disagree": 0}, "on_each_pair's_order": {"agree": 1, "disagree": 0}, "mean_difference": -0.025, "mean_absolute_difference_as_percent_of_the_mean_size": 6.3, "mean_absolute_difference_in_changes_between_members_as_percent_of_their_mean_size": 3.8}, "RPBE against r²SCAN": {"on_each_member's_sign": {"agree": 2, "disagree": 0}, "on_each_pair's_order": {"agree": 1, "disagree": 0}, "mean_difference": 0.0, "mean_absolute_difference_as_percent_of_the_mean_size": 7.6, "mean_absolute_difference_in_changes_between_members_as_percent_of_their_mean_size": 7.6}}}, {"quantity": "activation energy in the easiest direction less the perfect crystal's, in eV", "methods_and_checks": ["r²SCAN forms and saddles in the DFT code, from a learned potential's search, with the other methods as single points on those structures, scaled to their own lattices. They're at 0 K, with one defect in a small periodic cell. Each activation energy counts from the lowest state in its own cell, so an interface that binds the mover can have a higher one than the crystal and still carry more. H, B, C, N and O were made to travel only as interstitials. Guests weren't tried inside the liner or cap. This sort missed its lab check, of activation energies along wires' interfaces. Differences between liners or caps were off by 0.39 eV, or 128% of their measured size. Real liners and caps are often amorphous, and ours are crystals."], "members": [{"member": "coincidence interface of Ir(111) with O-terminated α-quartz SiO2(0001)", "note": "For Re as an interstitial, or on a site beside an interstitial Ir atom, at the interface: in this narrow cell it can travel through its periodic image, by a closed row of displaced atoms or by leaving a part of itself behind, which is no lone defect's route. Such forms, and the hops whose proposed paths do so, were set aside. For Re in place of Ir, with one Ir vacancy, in the perfect crystal: the final single point at its highest point in any direction is magnetic, which lowers it by 0.19 eV in r²SCAN and 0.07 eV in RPBE, and it wasn't relaxed in that state.", "r²SCAN": -2.18, "PBEsol": -2.57, "RPBE": -1.96}, {"member": "coincidence interface of Ir(111) with Ti-terminated TiN(111)", "note": "For Re in place of Ir, with one Ir vacancy, at the interface: the host can rebuild around it into a structure that is 0.88 eV lower in r²SCAN, at the relaxations' settings. That was set aside, so its forms here are only metastable, and a route through rebuilt ones might have a lower top. For Re in place of Ir, with one Ir vacancy, at the interface: the final single point at its highest point along [-101] is magnetic, which lowers it by 0.12 eV in r²SCAN, and it wasn't relaxed in that state. For Re in place of Ir, with one Ir vacancy, in the perfect crystal: the final single point at its highest point in any direction is magnetic, which lowers it by 0.19 eV in r²SCAN and 0.07 eV in RPBE, and it wasn't relaxed in that state.", "r²SCAN": -0.41, "PBEsol": -0.44, "RPBE": -0.4}], "agreement": {"margin": 0.05, "all methods": {"on_each_member's_sign": {"agree": 2, "disagree": 0}, "on_each_pair's_order": {"agree": 1, "disagree": 0}}, "PBEsol against r²SCAN": {"on_each_member's_sign": {"agree": 2, "disagree": 0}, "on_each_pair's_order": {"agree": 1, "disagree": 0}, "mean_difference": -0.21, "mean_absolute_difference_as_percent_of_the_mean_size": 16.2, "mean_absolute_difference_in_changes_between_members_as_percent_of_their_mean_size": 20.3}, "RPBE against r²SCAN": {"on_each_member's_sign": {"agree": 2, "disagree": 0}, "on_each_pair's_order": {"agree": 1, "disagree": 0}, "mean_difference": 0.115, "mean_absolute_difference_as_percent_of_the_mean_size": 8.9, "mean_absolute_difference_in_changes_between_members_as_percent_of_their_mean_size": 11.9}}}, {"quantity": "activation energy of that mover's dilute flux in the easiest direction less the perfect crystal's, in eV (with the segregation energy counted)", "methods_and_checks": ["r²SCAN forms and saddles in the DFT code, from a learned potential's search, with the other methods as single points on those structures, scaled to their own lattices. They're at 0 K, with one defect in a small periodic cell. Each activation energy counts from the lowest state in its own cell, so an interface that binds the mover can have a higher one than the crystal and still carry more. H, B, C, N and O were made to travel only as interstitials. Guests weren't tried inside the liner or cap. This sort missed its lab check, of activation energies along wires' interfaces. Differences between liners or caps were off by 0.39 eV, or 128% of their measured size. Real liners and caps are often amorphous, and ours are crystals."], "members": [{"member": "coincidence interface of Ir(111) with O-terminated α-quartz SiO2(0001)", "note": "For Re as an interstitial, or on a site beside an interstitial Ir atom, at the interface: in this narrow cell it can travel through its periodic image, by a closed row of displaced atoms or by leaving a part of itself behind, which is no lone defect's route. Such forms, and the hops whose proposed paths do so, were set aside. For Re in place of Ir, with one Ir vacancy, in the perfect crystal: the final single point at its highest point in any direction is magnetic, which lowers it by 0.19 eV in r²SCAN and 0.07 eV in RPBE, and it wasn't relaxed in that state.", "r²SCAN": -2.78, "PBEsol": -3.18, "RPBE": -2.53}, {"member": "coincidence interface of Ir(111) with Ti-terminated TiN(111)", "note": "For Re in place of Ir, with one Ir vacancy, at the interface: the host can rebuild around it into a structure that is 0.88 eV lower in r²SCAN, at the relaxations' settings. That was set aside, so its forms here are only metastable, and a route through rebuilt ones might have a lower top. For Re in place of Ir, with one Ir vacancy, at the interface: the final single point at its highest point along [-101] is magnetic, which lowers it by 0.12 eV in r²SCAN, and it wasn't relaxed in that state. For Re in place of Ir, with one Ir vacancy, in the perfect crystal: the final single point at its highest point in any direction is magnetic, which lowers it by 0.19 eV in r²SCAN and 0.07 eV in RPBE, and it wasn't relaxed in that state.", "r²SCAN": -0.21, "PBEsol": -0.3, "RPBE": -0.24}], "agreement": {"margin": 0.05, "all methods": {"on_each_member's_sign": {"agree": 2, "disagree": 0}, "on_each_pair's_order": {"agree": 1, "disagree": 0}}, "PBEsol against r²SCAN": {"on_each_member's_sign": {"agree": 2, "disagree": 0}, "on_each_pair's_order": {"agree": 1, "disagree": 0}, "mean_difference": -0.245, "mean_absolute_difference_as_percent_of_the_mean_size": 16.4, "mean_absolute_difference_in_changes_between_members_as_percent_of_their_mean_size": 12.1}, "RPBE against r²SCAN": {"on_each_member's_sign": {"agree": 2, "disagree": 0}, "on_each_pair's_order": {"agree": 1, "disagree": 0}, "mean_difference": 0.11, "mean_absolute_difference_as_percent_of_the_mean_size": 9.4, "mean_absolute_difference_in_changes_between_members_as_percent_of_their_mean_size": 10.9}}}]}